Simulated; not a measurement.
{"formula": "AcMn2H6", "space_group": "P6/mmm", "property": "magnetic ground state among collinear orders", "method": {"name": "r²SCAN", "program": "dft", "known_error": "On metals of V to Ni other than oxides and halides in our tests, it told rightly whether a magnet has a net moment or is an antiferromagnet in 82 of 96, made strong magnets' net moments 14% too large on average, and gave moments to 13 of 22 that have no magnetic order."}, "notes": ["The moments are spins alone, and a site's is that within a sphere whose radius is about 0.4 of its atom's shortest bond.", "The values with spin–orbit coupling rest on a further run, with no atom moved and the spins started along c. All the others leave it out.", "Plain r²SCAN's moments in the antiferromagnetic metals that we tested were about right where the measured ones are large, but 1 to 2 μB too high where those are about 2 μB or less. Plain r²SCAN also gives moments, small or large, to many metals that have no magnetic order."], "caution": "Some of these results are doubtful; see the notes after them.", "structure": {"cell": {"a": 4.698, "c": 4.72}, "sites": [["Ac", "1a", 0, 0, 0], ["Mn", "2d", "1/3", "2/3", 0.5], ["H", "6i", 0.5, 0, 0.2609]], "relaxed_in": "r²SCAN", "starting_structure": "a guess, made by putting other elements into another crystal's structure, and relaxing or resizing it with learned potentials"}, "values": {"magnetic_order": "antiferromagnetic", "kind_of_order_is_decided_in_this_method": true, "net_moment_μB_per_formula_unit": 0.0, "site_moments_μB": {"Mn": [2.73, -2.73]}, "with_spin_orbit": {"sizes_of_spin_moments_μB": {"Mn": 2.71}}, "without_it_on_the_same_k_points": {"sizes_of_spin_moments_μB": {"Mn": 2.72}}, "list_of_orders": [{"order": "the ground state's order (spins opposed in none of the Mn–Mn pairs at 2.71 Å, none at 4.70 Å and all at 4.72 Å)", "energy_meV_per_magnetic_atom": -23}, {"order": "parallel spins", "energy_meV_per_magnetic_atom": 0}, {"order": "spins opposed in 1/3 of the Mn–Mn pairs at 2.71 Å, 2/3 at 4.70 Å and none at 4.72 Å", "energy_meV_per_magnetic_atom": 88}, {"order": "spins opposed in 1/3 of the Mn–Mn pairs at 2.71 Å, 2/3 at 4.70 Å and all at 4.72 Å", "energy_meV_per_magnetic_atom": 109}, {"order": "spins opposed in all of the Mn–Mn pairs at 2.71 Å, none at 4.70 Å and none at 4.72 Å", "energy_meV_per_magnetic_atom": 115}]}, "ground_state": {"method": "r²SCAN", "program": "dft", "energy_above_hull_meV_per_atom": 0}, "notes_on_the_results": {"notes": ["By their coarse meshes of k-points, the list's energies can be several meV off.", "Spins are parallel out to 4.70 Å, and opposed in all of the Mn–Mn pairs at 4.72 Å and in none at 5.42 Å. The spins form alternating (001) layers, 4.7 Å apart.", "This is the lowest state found from 14 collinear starts. The list's distances and energies, per Mn, are from rougher runs with fewer k-points, on the structure relaxed from parallel spins. With the full k-points, and relaxed only where that promised a gain, this state lies 23 meV per Mn below parallel spins. Relaxing this order promised next to no gain, so its structure is the one to which the parallel start relaxed. The list leaves out further states, from +154 up."]}}